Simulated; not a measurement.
{"formula": "BaLaSi4N7", "space_group": "P6_3mc", "property": "effective masses", "method": {"name": "r²SCAN without spin–orbit coupling or phonons, as the bare bands' conductivity masses, averaged over each edge's carriers at 300 K", "program": "The DFT code and BoltzTraP2 26.3.1", "known_error": "In our tests against HSE06 with spin–orbit coupling, r²SCAN's mean masses were 8% off for the electrons of 12 semiconductors and 13% off for the holes of nine, which were mostly too light."}, "notes": ["A carrier's mass is the harmonic mean over directions.", "The distance to the next band is the least at one k-point, among the states within 0.1 eV of the edge.", "The remaining notes are on the crystal's structure and ground state.", "The gap in r²SCAN is typically 20 to 30% too narrow, by our tests."], "values": {"electron_mass_mₑ": 0.46, "electron_masses_by_direction_mₑ": {"in the ab plane": 0.43, "along c": 0.54}, "electron_density_of_states_mass_mₑ": 0.45, "effective_density_of_conduction_states_at_300_K_per_cm3": 7.6e+18, "conduction_bottom_at": "Γ", "distance_to_the_next_conduction_band_eV": 0.53, "hole_mass_mₑ": 2.1, "hole_masses_by_direction_mₑ": {"in the ab plane": 5.0, "along c": 1.0}, "hole_density_of_states_mass_mₑ": 5.0, "effective_density_of_valence_states_at_300_K_per_cm3": 2.8e+20, "valence_top_at": "M", "distance_to_the_next_valence_band_eV": 0.2}, "structure": {"cell": {"a": 6.185, "c": 10.087}, "sites": [["Ba", "2b", "1/3", "2/3", 0], ["La", "2b", "1/3", "2/3", 0.3717], ["Si", "2a", 0, 0, 0.4534], ["Si", "6c", 0.1749, 0.8251, 0.681], ["N", "2a", 0, 0, 0.2638], ["N", "6c", 0.148, 0.852, 0.5144], ["N", "6c", 0.4835, 0.5165, 0.7283]], "relaxed_in": "r²SCAN", "starting_structure": "a guess, made by putting other elements into another crystal's structure, and relaxing or resizing it with learned potentials"}, "ground_state": {"method": "r²SCAN", "program": "dft", "energy_above_hull_meV_per_atom": 88, "magnetic_order": "none"}, "run_times": {"this_property": ["r²SCAN single point with band energies, 5 runs (26 atoms, 48 k-points): from 10 s (bands at 24 k-points) to 81 s (bands at 320 k-points) on 16 vCPUs (AMD EPYC), summing to 3.2 min.", "BoltzTraP2, band interpolation and Boltzmann transport (26 atoms, 3 bands, 362 irreducible k-points): 4 s on 4 vCPUs (AMD EPYC).", "Together these used 52 vCPU-minutes."]}}